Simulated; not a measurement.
{"formula": "CaPd2In5", "space_group": "Immm", "property": "plasma frequency and Fermi velocity", "method": {"name": "r²SCAN", "program": "The DFT code and BoltzTraP2 26.3.1", "known_error": "In our tests on 28 metals, its plasma frequencies missed the measured ones by 13% in the median and were mostly too high, most of all in the magnets Fe and FeSn, at 1.7 and 2.6 times the measured."}, "notes": ["BoltzTraP2 interpolated the bands from 1319 irreducible k-points. The sums over the Fermi surface are at 300 K, without spin–orbit coupling. The plasma frequency is Drude's, unscreened. All electrons are taken to have one mean free path λ, which isn't calculated. Correlations that make electrons heavier are left out."], "values": {"plasma_frequency_eV": 4.96, "rms_fermi_velocity_1e5_m_per_s": 8.54, "resistivity_times_mean_free_path_1e-16_ohm_m2": 17.9, "lowest_plasma_frequency_eV": 4.52, "highest_plasma_frequency_eV": 5.5, "resistivity_times_mean_free_path_along_best_axis_1e-16_ohm_m2": 14.9, "resistivity_times_mean_free_path_along_worst_axis_1e-16_ohm_m2": 21.6}, "structure": {"cell": {"a": 4.247, "b": 8.114, "c": 10.645}, "sites": [["Ca", "2a", 0, 0, 0], ["Pd", "4j", 0.5, 0, 0.2511], ["In", "2d", 0.5, 0, 0.5], ["In", "8l", 0, 0.1966, 0.3495]], "relaxed_in": "r²SCAN", "starting_structure": "a guess, made by putting other elements into a known structure and scaling its cell"}, "ground_state": {"method": "r²SCAN", "program": "dft", "energy_above_hull_meV_per_atom": 66, "magnetic_order": "none"}, "notes_on_the_results": {"notes": ["The plasma frequency is 5.50 eV along a, 4.80 along c and 4.52 along b, with a root mean square of 4.96. On their own k-mesh, these sums have 0.30 states per eV and atom at the Fermi level.", "The resistivity times λ is 14.9 × 10⁻¹⁶ Ω m² along a, 18.7 along c and 21.6 along b, with a harmonic mean of 17.9."]}, "run_times": {"this_property": ["r²SCAN single point with band energies (8 atoms, 288 k-points, bands at 78 k-points): 24 s on 4 vCPUs (AMD EPYC).", "r²SCAN single point with band energies, 6 runs (8 atoms, 288 k-points): from 12 s (bands at 192 k-points) to 26 s (bands at 1,319 k-points) on 16 vCPUs (AMD EPYC), summing to 1.8 min.", "BoltzTraP2, band interpolation and Boltzmann transport, 4 runs (8 atoms, 5 bands): from 7 s (192 irreducible k-points) to 12 s (1,319 irreducible k-points) on 4 vCPUs (Intel Xeon), summing to 36 s.", "Together these used 33 vCPU-minutes."]}}